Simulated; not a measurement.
{"material": "Pm-3m YPt₃(111) on R-3m Bi₂Te₂Se(0001)", "family": "metals on semiconductors and insulators", "design": {"substrate": "Bi2Te2Se", "film": "YPt3", "fit": 1}, "method": "One abrupt interface between two stoichiometric slabs in vacuum, at 0 K, with the film strained to the substrate. Indices are on the axes of each space group's standard setting. Each crystal was relaxed beforehand in r²SCAN+rVV10 in VASP. The learned potential PET-MAD ranked its faces and endings, and with D3 chose the arrangement, and but for magnetic metals and some other magnets set the film's thinning and inner displacements and each slab's far face, which DFT holds as they are. r²SCAN+rVV10 in our DFT code (PAW, 480 eV, dipole correction) relaxed up to 6 Å on each side of the interface, and the same atoms of each slab alone, for up to three pairs of endings. The values are those of the pair with the highest work of separation less the cost of its two cuts, which is the potential's less what the bare slabs gain in DFT. Band edges are those of the unstrained bulk crystals in HSE06, plus any spin–orbit shift, lined up by the atoms' potentials in each slab's middle, and followed to the interface along any field there. The spin–orbit shifts of Bi₂Te₂Se are HSE06's own, on that build. They're how far the whole zone's edges move, against the mean potential, when the coupling is turned on.", "check_against_measurements": {"summary": "The barriers were compared with published measurements on 249 pairs, whatever face was measured and with a pair's two barriers related by its measured gap, and were 0.45 eV off for electrons and 0.53 for holes (root mean square), with the largest misses on wide gaps. Their differences between two substrates under one metal beat predicting none, though for electrons only narrowly without the gaps of over 5 eV, but those between two metals on one substrate didn't: they were 0.44 eV off against 0.38, though 70% of those measured at 0.2 eV or more had the right sign. The works were compared with those of 62 pairs, mostly from liquid drops on ceramics or glass and then raised by 28% (the median by which the solid metals' calculated surface energies exceed their liquids' measured surface tensions), and were 0.76 J/m² too high on average, most of all on nitrides, SiC and diamond, and their differences were worse than predicting none (1.04 against 0.54 J/m²). The dipole is unchecked. Where two metals' barriers were calculated to differ by 0.65 eV or more, the measured difference was typically a third of that, so a ranking of metals is the calculation's, and may not hold in real contacts. The 25 electron barriers that were calculated at 0.6 eV or less, with 1.5 eV or more for holes, were 0.5 eV too low on average. About a fifth of the library was added after this comparison: most of its magnets, ordered alloys and semimetals, every crystal of over 24 atoms, and those with Pr, Nd or a noble gas. Eleven electron barriers with those metals, seven of them Cr's, were then 0.77 eV off, or 0.43 without Cr on BN, which was 2.2 eV too low. Three more were stopped unfinished.", "properties": {"electron barrier": {"bar": "missed, with an error in a change of substrate of 0.63 eV, against a bar of 0.40 and 1.31 for predicting no change", "least_change_taken_as_resolved": "0.65 eV"}, "hole barrier": {"bar": "missed, with an error in a change of substrate of 0.80 eV, against a bar of 0.40 and 1.71 for predicting no change", "least_change_taken_as_resolved": "0.8 eV"}}, "failed": {"a barrier's change between two metals on one substrate": "an error of 0.44 eV, against a bar of 0.40 and 0.38 for predicting no change", "work of separation": "an error in a change of 1.04 J/m², against a bar of 0.45 and 0.54 for predicting no change"}}, "known_limit": "Against measurements of liquid metals on crystals with a gap, this method's works of separation did worse than predicting no change. They are those of ideal, clean faces, and can be many times the measured ones, above all on diamond, SiC and nitrides. Our DFT code often warns that a k-mesh, which is shifted off Γ, lacks the crystal's symmetry. For 107 bulk crystals with that warning, the HSE06 gaps were within 0.1 eV of VASP's. Its effect on the slabs is untested.", "warnings": ["Nothing tests how far the two crystals would react in time, or whether this interface could be grown. Other faces, endings or oxygen contents can give very different values."], "caution": "Some of these results are doubtful; see the notes after them.", "substrate": {"formula": "Bi2Te2Se", "space_group": "R-3m", "lattice_lengths_A": [4.306, 4.306, 30.945], "face": "(0001)", "cells_in_the_ending": 1, "outer_planes_before_relaxing": "Te, Bi at 1.8 Å", "on_the_relaxed_bare_face": "each element's outermost atom lies at a depth of 0.0 Å for Te, 1.8 Å for Bi and 3.6 Å for Se", "hse06_gap_eV": 0.24, "r2scan_rvv10_gap_without_spin_orbit_coupling_eV": 0.54, "spin_orbit_coupling_included": true, "bare_ionisation_energy_eV": 5.41, "bare_electron_affinity_eV": 5.17}, "film": {"formula": "YPt3", "space_group": "Pm-3m", "lattice_lengths_A": [4.088, 4.088, 4.088], "face": "(111)", "cells_in_the_ending": 1, "outer_planes_before_relaxing": "YPt₃, YPt₃ at 2.4 Å", "on_the_relaxed_bare_face": "each element's outermost atom lies at a depth of 0.0 Å for Y and 0.3 Å for Pt", "note": "The lattice lengths are the unstrained crystal's, and the bare levels the strained film's.", "bare_work_function_eV": 4.35}, "fit": "4 cells of YPt₃(111) on 7 of Bi₂Te₂Se(0001), with [1-10] along [41-50], in 112.4 Å² and 185 atoms; the film is strained by −1.5% and −1.5% in the plane and +1.3% along its normal", "values": {"electron_barrier_eV": null, "hole_barrier_eV": null, "work_of_separation_J_per_m2": 1.21, "shortest_distance_across_A": 2.62, "interface_dipole_eV": null}, "standard_errors": {"electron_barrier_eV": null, "hole_barrier_eV": null, "interface_dipole_eV": null}, "definitions": {"electron_barrier_eV": "The substrate's conduction edge less the Fermi level.", "hole_barrier_eV": "The Fermi level less the substrate's valence edge.", "work_of_separation_J_per_m2": "The energy to part the interface into two relaxed slabs, with the film still strained.", "shortest_distance_across_A": "The shortest distance between an atom of the substrate and one of the film.", "interface_dipole_eV": "How far joining raises the film's levels against the substrate's, from where a common vacuum level puts them.", "standard_errors": "Rough allowances for tied endings, a field in a slab, charge in r²SCAN's bands or a semimetal's gap on the k-mesh. They aren't statistical, and leave out the method's own error."}, "search": ["the learned potential PET-MAD, with D3's dispersion, relaxed 32 placings, and has a work of separation of 1.24 J/m² for this one", "Bi₂Te₂Se ends, before relaxing and in one cell of its face, in Te, Bi at 1.8 Å", "YPt₃ ends, before relaxing and in one cell of its face, in YPt₃, YPt₃ at 2.4 Å"], "other_endings": [], "bonding": "shortest distance across 2.62 Å (Pt–Te, the film's atom first); contacts within 1.17 times their covalent radii and 0.7 Å of both atoms' shortest: Pt–Te 10.7 per nm² at 2.62–3.15 Å, Y–Te 5.3 per nm² at 3.02–3.36 Å", "structure": {"cell_A": [[-2.153, 11.188, 0.0], [-8.613, -7.459, 0.0], [0.0, 0.0, 53.76]], "symbols": "Te Bi Se Bi Te Te Bi Se Bi Te Te Bi Se Bi Te Te Bi Se Bi Te Te Bi Se Bi Te Te Bi Se Bi Te Te Bi Se Bi Te Te Bi Se Bi Te Te Bi Se Bi Te Te Bi Se Bi Te Te Bi Se Bi Te Te Bi Se Bi Te Te Bi Se Bi Te Te Bi Se Bi Te Te Bi Se Bi Te Te Bi Se Bi Te Te Bi Se Bi Te Te Bi Se Bi Te Te Bi Se Bi Te Te Bi Se Bi Te Te Bi Se Bi Te Y Pt Pt Pt Y Pt Pt Pt Y Pt Pt Pt Y Pt Pt Pt Y Pt Pt Pt Y Pt Pt Pt Y Pt Pt Pt Y Pt Pt Pt Y Pt Pt Pt Y Pt Pt Pt Y Pt Pt Pt Y Pt Pt Pt Y Pt Pt Pt Y Pt Pt Pt Y Pt Pt Pt Y Pt Pt Pt Y Pt Pt Pt Y Pt Pt Pt Y Pt Pt Pt Y Pt Pt Pt", "substrate_atoms": 105, "positions_from_the_learned_potential_A": [[-6.45, -3.72, 6.79], [-4.3, -2.48, 8.54], [-6.45, -1.24, 10.4], [-4.31, 7.46, 12.23], [-4.31, -2.49, 13.99], [-6.46, -1.24, 17.09], [-4.31, 7.46, 18.85], [-4.31, -2.49, 20.7], [-6.46, -1.24, 22.55], [-4.31, -0.0, 24.31], [-4.31, -2.49, 27.41], [-6.46, -1.24, 29.17], [-6.39, -3.77, 31.03], [-4.42, -2.5, 32.95], [-6.56, -1.09, 34.69], [-8.6, 0.0, 6.79], [-6.45, 1.25, 8.54], [-8.61, 2.49, 10.4], [-4.31, 0.0, 12.23], [-6.46, 1.24, 13.99], [-8.61, 2.49, 17.09], [-4.31, 0.0, 18.85], [-6.46, 1.24, 20.7], [-8.61, 2.49, 22.55], [-6.46, 3.73, 24.31], [-6.46, 1.24, 27.41], [-8.61, 2.49, 29.17], [-8.61, 0.01, 31.04], [-6.5, 1.37, 32.86], [-8.88, 2.44, 34.83], [-4.3, 0.0, 6.79], [-2.15, 1.25, 8.54], [-4.3, 2.49, 10.4], [-0.0, 0.0, 12.23], [-2.15, 1.24, 13.99], [-4.31, 2.49, 17.09], [-0.0, 0.0, 18.85], [-2.15, 1.24, 20.7], [-4.31, 2.49, 22.55], [-2.15, 3.73, 24.31], [-2.15, 1.24, 27.41], [-4.31, 2.49, 29.17], [-4.33, 0.01, 31.15], [-2.16, 1.13, 32.88], [-4.27, 2.46, 34.69], [-6.45, 3.73, 6.79], [-4.3, 4.98, 8.54], [-6.45, 6.22, 10.4], [-2.15, 3.73, 12.23], [-4.31, 4.97, 13.99], [-6.46, 6.22, 17.09], [-2.15, 3.73, 18.85], [-4.31, 4.97, 20.7], [-6.46, 6.22, 22.55], [-4.31, 7.46, 24.31], [-4.31, 4.97, 27.41], [-6.46, 6.22, 29.17], [-6.5, 3.69, 30.97], [-4.35, 4.91, 32.75], [-6.3, 6.17, 34.93], [-10.76, 3.73, 6.79], [-8.61, 4.98, 8.54], [-8.61, -4.97, 10.4], [-6.46, 3.73, 12.23], [-8.61, 4.97, 13.99], [-8.61, -4.97, 17.09], [-6.46, 3.73, 18.85], [-8.61, 4.97, 20.7], [-8.61, -4.97, 22.55], [-6.46, -3.73, 24.31], [-8.61, 4.97, 27.41], [-8.61, -4.97, 29.17], [-8.57, -7.36, 31.06], [-8.56, 4.95, 33.0], [-8.54, -4.86, 34.68], [-2.14, 3.73, 6.79], [-8.61, -2.48, 8.54], [-2.15, 6.22, 10.4], [-6.46, -3.73, 12.23], [-8.61, -2.49, 13.99], [-2.15, 6.22, 17.09], [-6.46, -3.73, 18.85], [-8.61, -2.49, 20.7], [-2.15, 6.22, 22.55], [-8.61, -0.0, 24.31], [-8.61, -2.49, 27.41], [-2.15, 6.22, 29.17], [-2.2, 3.71, 31.09], [-8.53, -2.48, 32.69], [-2.13, 6.19, 34.26], [-4.3, 7.46, 6.79], [-2.15, 8.71, 8.54], [-2.15, -1.24, 10.4], [-8.61, 0.0, 12.23], [-2.15, 8.7, 13.99], [-2.15, -1.24, 17.09], [-8.61, 0.0, 18.85], [-2.15, 8.7, 20.7], [-2.15, -1.24, 22.55], [-0.0, -0.0, 24.31], [-2.15, 8.7, 27.41], [-2.15, -1.24, 29.17], [-4.36, 7.47, 31.07], [-2.26, 8.74, 32.72], [-2.19, -1.35, 34.78], [-10.02, 2.04, 46.97], [-6.78, -1.7, 46.69], [-7.32, 1.12, 46.68], [-9.49, -0.77, 46.69], [-2.48, 6.38, 44.34], [-8.95, 0.8, 44.36], [-8.41, -2.03, 44.36], [-3.0, 9.19, 44.36], [-7.86, -0.46, 41.98], [-2.48, 10.73, 41.98], [-1.94, 7.94, 41.98], [-8.4, 2.34, 41.98], [-10.02, 2.03, 39.6], [-6.76, -1.71, 39.61], [-7.31, 1.11, 39.58], [-9.49, -0.75, 39.62], [-2.48, 6.4, 37.2], [-8.95, 0.79, 37.23], [-8.41, -1.99, 37.31], [-3.08, 9.18, 37.25], [-8.94, -3.56, 46.97], [-7.86, 3.89, 46.69], [-6.25, -4.48, 46.68], [-8.41, -6.36, 46.69], [-1.4, 0.79, 44.34], [-7.88, -4.79, 44.36], [-9.49, 3.57, 44.36], [-1.92, 3.59, 44.36], [-8.94, 5.14, 41.98], [-1.4, 5.14, 41.98], [-0.87, 2.34, 41.98], [-7.33, -3.25, 41.98], [-8.94, -3.56, 39.63], [-7.85, 3.88, 39.58], [-6.26, -4.49, 39.58], [-8.41, -6.37, 39.56], [-1.41, 0.81, 37.07], [-7.84, -4.81, 37.22], [-9.48, 3.6, 37.22], [-1.92, 3.63, 37.3], [-5.71, 5.76, 46.97], [-2.47, 2.02, 46.69], [-3.02, 4.84, 46.68], [-5.18, 2.96, 46.69], [-6.79, 2.65, 44.34], [-4.65, 4.53, 44.36], [-4.1, 1.7, 44.36], [-7.31, 5.46, 44.36], [-3.56, 3.27, 41.98], [-6.79, 7.0, 41.98], [-6.25, 4.21, 41.98], [-4.1, 6.07, 41.98], [-5.71, 5.76, 39.63], [-2.47, 2.0, 39.6], [-3.02, 4.84, 39.64], [-5.19, 2.95, 39.62], [-6.74, 2.63, 37.12], [-4.6, 4.52, 37.32], [-4.05, 1.77, 37.25], [-7.35, 5.41, 37.26], [-4.64, 0.17, 46.97], [-3.55, 7.62, 46.69], [-1.94, -0.75, 46.68], [-4.11, -2.63, 46.69], [-5.71, -2.94, 44.34], [-3.57, -1.06, 44.36], [-5.18, 7.3, 44.36], [-6.23, -0.14, 44.36], [-4.63, 8.87, 41.98], [-5.71, 1.41, 41.98], [-5.17, -1.39, 41.98], [-3.02, 0.48, 41.98], [-4.63, 0.16, 39.61], [-3.56, 7.63, 39.61], [-1.93, -0.74, 39.6], [-4.11, -2.63, 39.59], [-5.71, -2.95, 37.12], [-3.55, -1.09, 37.25], [-5.17, 7.31, 37.24], [-6.28, -0.16, 37.23]], "relaxed_positions_A": [[-6.45, -3.72, 6.79], [-4.3, -2.48, 8.54], [-6.45, -1.24, 10.4], [-4.31, 7.46, 12.23], [-4.31, -2.49, 13.99], [-6.46, -1.24, 17.09], [-4.31, 7.46, 18.85], [-4.31, -2.49, 20.7], [-6.46, -1.24, 22.55], [-4.31, 0.0, 24.31], [-4.31, -2.49, 27.41], [-6.46, -1.24, 29.17], [-6.41, -3.85, 31.08], [-4.48, -2.47, 33.0], [-6.64, -1.13, 34.73], [-8.6, 0.0, 6.79], [-6.45, 1.25, 8.54], [-8.61, 2.49, 10.4], [-4.31, 0.0, 12.23], [-6.46, 1.24, 13.99], [-8.61, 2.49, 17.09], [-4.31, 0.0, 18.85], [-6.46, 1.24, 20.7], [-8.61, 2.49, 22.55], [-6.46, 3.73, 24.31], [-6.46, 1.24, 27.41], [-8.61, 2.49, 29.17], [-8.59, 0.03, 31.0], [-6.5, 1.4, 32.92], [-8.91, 2.27, 34.91], [-4.3, 0.0, 6.79], [-2.15, 1.25, 8.54], [-4.3, 2.49, 10.4], [0.0, 0.0, 12.23], [-2.15, 1.24, 13.99], [-4.31, 2.49, 17.09], [0.0, 0.0, 18.85], [-2.15, 1.24, 20.7], [-4.31, 2.49, 22.55], [-2.15, 3.73, 24.31], [-2.15, 1.24, 27.41], [-4.31, 2.49, 29.17], [-4.33, 0.01, 31.14], [-2.18, 1.14, 32.94], [-4.29, 2.57, 34.71], [-6.45, 3.73, 6.79], [-4.3, 4.98, 8.54], [-6.45, 6.22, 10.4], [-2.15, 3.73, 12.23], [-4.31, 4.97, 13.99], [-6.46, 6.22, 17.09], [-2.15, 3.73, 18.85], [-4.31, 4.97, 20.7], [-6.46, 6.22, 22.55], [-4.31, 7.46, 24.31], [-4.31, 4.97, 27.41], [-6.46, 6.22, 29.17], [-6.6, 3.73, 31.07], [-4.36, 4.91, 32.65], [-6.15, 6.23, 34.96], [-10.76, 3.73, 6.79], [-8.61, 4.98, 8.54], [-8.61, -4.97, 10.4], [-6.46, 3.73, 12.23], [-8.61, 4.97, 13.99], [-8.61, -4.97, 17.09], [-6.46, 3.73, 18.85], [-8.61, 4.97, 20.7], [-8.61, -4.97, 22.55], [-6.46, -3.73, 24.31], [-8.61, 4.97, 27.41], [-8.61, -4.97, 29.17], [-8.56, -7.33, 31.06], [-8.72, 5.08, 33.46], [-8.92, -4.58, 34.93], [-2.14, 3.73, 6.79], [-8.61, -2.48, 8.54], [-2.15, 6.22, 10.4], [-6.46, -3.73, 12.23], [-8.61, -2.49, 13.99], [-2.15, 6.22, 17.09], [-6.46, -3.73, 18.85], [-8.61, -2.49, 20.7], [-2.15, 6.22, 22.55], [-8.61, 0.0, 24.31], [-8.61, -2.49, 27.41], [-2.15, 6.22, 29.17], [-2.19, 3.7, 31.02], [-8.54, -2.43, 32.63], [-2.17, 6.24, 34.16], [-4.3, 7.46, 6.79], [-2.15, 8.71, 8.54], [-2.15, -1.24, 10.4], [-8.61, 0.0, 12.23], [-2.15, 8.7, 13.99], [-2.15, -1.24, 17.09], [-8.61, 0.0, 18.85], [-2.15, 8.7, 20.7], [-2.15, -1.24, 22.55], [0.0, 0.0, 24.31], [-2.15, 8.7, 27.41], [-2.15, -1.24, 29.17], [-4.38, 7.49, 31.01], [-2.31, 8.81, 32.66], [-2.2, -1.34, 34.8], [-9.91, 2.0, 46.94], [-6.67, -1.74, 46.65], [-7.21, 1.08, 46.65], [-9.38, -0.8, 46.65], [-2.36, 6.35, 44.31], [-8.84, 0.77, 44.33], [-8.29, -2.06, 44.33], [-2.88, 9.15, 44.33], [-7.75, -0.49, 41.95], [-2.37, 10.69, 41.95], [-1.83, 7.9, 41.95], [-8.29, 2.3, 41.95], [-9.9, 1.99, 39.56], [-6.66, -1.75, 39.59], [-7.2, 1.06, 39.55], [-9.36, -0.8, 39.56], [-2.36, 6.34, 37.16], [-8.83, 0.73, 37.19], [-8.27, -2.02, 37.22], [-2.95, 9.13, 37.2], [-8.83, -3.6, 46.94], [-7.74, 3.85, 46.65], [-6.13, -4.52, 46.65], [-8.3, -6.4, 46.65], [-1.29, 0.75, 44.31], [-7.76, -4.83, 44.33], [-9.37, 3.53, 44.33], [-1.81, 3.55, 44.33], [-8.82, 5.1, 41.95], [-1.29, 5.1, 41.95], [-0.75, 2.3, 41.95], [-7.21, -3.29, 41.95], [-8.83, -3.6, 39.56], [-7.73, 3.85, 39.54], [-6.14, -4.52, 39.55], [-8.29, -6.41, 39.55], [-1.3, 0.74, 37.14], [-7.69, -4.86, 37.22], [-9.37, 3.57, 37.2], [-1.82, 3.57, 37.19], [-5.6, 5.73, 46.94], [-2.36, 1.99, 46.65], [-2.9, 4.81, 46.65], [-5.07, 2.93, 46.65], [-6.67, 2.62, 44.31], [-4.53, 4.5, 44.33], [-3.99, 1.67, 44.33], [-7.19, 5.42, 44.33], [-3.44, 3.24, 41.95], [-6.67, 6.96, 41.95], [-6.13, 4.17, 41.95], [-3.98, 6.03, 41.95], [-5.59, 5.72, 39.56], [-2.36, 1.98, 39.56], [-2.89, 4.78, 39.56], [-5.07, 2.92, 39.59], [-6.63, 2.6, 37.13], [-4.49, 4.46, 37.22], [-3.95, 1.7, 37.22], [-7.23, 5.37, 37.21], [-4.52, 0.13, 46.94], [-3.44, 7.58, 46.65], [-1.82, -0.79, 46.65], [-3.99, -2.67, 46.65], [-5.59, -2.98, 44.31], [-3.45, -1.1, 44.33], [-5.06, 7.26, 44.33], [-6.11, -0.18, 44.33], [-4.52, 8.83, 41.95], [-5.6, 1.37, 41.95], [-5.06, -1.43, 41.95], [-2.9, 0.44, 41.95], [-4.52, 0.13, 39.59], [-3.45, 7.58, 39.56], [-1.82, -0.79, 39.59], [-3.99, -2.67, 39.56], [-5.58, -2.97, 37.13], [-3.44, -1.13, 37.23], [-5.03, 7.27, 37.21], [-6.15, -0.18, 37.22]], "largest_force_eV_per_A": 0.052}, "notes_on_the_results": {"warnings": ["Spin–orbit coupling may close or invert Bi₂Te₂Se's gap, so its edges may be out by a few tenths of an eV.", "The Fermi level has reached r²SCAN's own conduction band, whose carriers hold it back, so the barriers are less sure. The edges are read just behind the relaxed atoms.", "The comparison with measurements had no search of the whole zone, and took every spin–orbit shift from r²SCAN, so it doesn't test how the edges of Bi₂Te₂Se are found here."], "why_null": "Values of electron_barrier_eV, hole_barrier_eV and interface_dipole_eV that aren't known to be sound are left out."}, "run_times": ["structure search with the learned potential PET-MAD and D3 (185 atoms): 215 s on 16 vCPUs (AMD EPYC).", "r²SCAN+rVV10 potentials and edges of a bulk crystal in our DFT code (5 atoms): 8 s on 16 vCPUs (AMD EPYC).", "HSE06 band edges of a bulk crystal in our DFT code (5 atoms): 10 s on 16 vCPUs (AMD EPYC).", "r²SCAN+rVV10 relaxation of a slab in our DFT code, 3 runs (80 to 185 atoms): 64 to 2,079 s each on 16 vCPUs (AMD EPYC, Intel Xeon).", "r²SCAN+rVV10 single point of a slab in our DFT code (185 atoms): 595 s on 60 vCPUs (Intel Xeon).", "r²SCAN+rVV10 single point of a slab in our DFT code, 2 runs (80 to 105 atoms): 52 to 325 s each on 16 vCPUs (AMD EPYC).", "HSE06 band edges of Bi₂Te₂Se, at listed points and over the zone, in our DFT code (5 atoms): 17 s on 16 vCPUs (Intel Xeon).", "HSE06 band edges of Bi₂Te₂Se over the zone, without and with spin–orbit coupling, each started from r²SCAN, in our DFT code (5 atoms): 172 s on 16 vCPUs (Intel Xeon)."]}